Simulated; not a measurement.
{"formula": "W2Al5", "space_group": "P4/mbm", "property": "Bader charges", "method": {"name": "r²SCAN, with Bader's analysis of an all-electron density by linearised augmented plane waves (LAPW), on the structure that was relaxed by PAW", "program": "The DFT code, after a first analysis in the DFT code", "known_error": "LAPW is used since a transition metal here has several Al neighbours, and the boundary between them is sensitive to the density near Al. We give no figure for LAPW's own error, and these values are for one functional, one volume and one k-mesh, and for its default basis. The DFT code warns that the density near some atoms is so flat that even a small error or strain could create a maximum there, and change an atom's charge by over 1 e."}, "notes": ["Sites are numbered by element in the order of the structure's list, and are given only where an element's atoms differ by 0.05 e or more.", "A Bader charge is not an oxidation state: in a salt it's usually smaller, and in an alloy it also counts how the atoms share the space.", "Our own script averages the atoms' charges, and gives any maximum of the density on a bond between two like atoms of a non-metal or metalloid to those atoms.", "Electrons between the atoms, as in an electride, count as an atom's unless the density has a maximum there.", "The values leave out spin–orbit coupling."], "values": {"mean_charges_e": {"W": -2.46, "Al": 0.98}, "charges_of_unlike_sites_e": {"Al1": 1.28, "Al2": 0.91}, "mean_basin_volumes_Å3": {"W": 28.2, "Al": 11.4}}, "structure": {"cell": {"a": 9.122, "c": 2.726}, "sites": [["W", "4g", 0.1796, 0.6796, 0], ["Al", "2c", 0, 0.5, 0.5], ["Al", "8j", 0.0579, 0.1997, 0.5]], "relaxed_in": "r²SCAN", "starting_structure": "a guess, made by putting other elements into another crystal's structure, and relaxing or resizing it with learned potentials"}, "ground_state": {"method": "r²SCAN", "program": "dft", "energy_above_hull_meV_per_atom": 105, "magnetic_order": "none"}, "notes_on_the_results": {"notes": ["No other run in this record confirms LAPW's figures."]}, "run_times": {"this_property": ["r²SCAN single point with Bader charges (14 atoms, 384 k-points): 2.3 min on 4 vCPUs (AMD EPYC).", "r²SCAN all-electron LAPW single point with Bader charges (14 atoms, 384 k-points): 71 s on 16 vCPUs (Intel Xeon).", "Together these used 28 vCPU-minutes."]}}